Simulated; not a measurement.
{"series": "Reactions of Ru(dmbd)(CO)3 in the gas: abstraction at C–H", "what_changes": "the other molecule", "about": "These values are gathered from the members' own records, and the series may have further members that aren't given here. A pair of members is compared in the methods that have both. The methods disagree on it if two put it in opposite orders, each by more than any stated margin, and it's otherwise too close to tell if one is within that margin. Signs are counted likewise. A percentage is null where the mean size is within the margin. Agreement between methods doesn't show that they're right.", "quantities": [{"quantity": "the reaction's enthalpy at 298 K, in kJ/mol", "methods_and_checks": ["Single points in def2-TZVPD in PySCF, on ωB97X-D3(BJ) structures (or in a few cases ωB97X-V's) that the learned potential OrbMol-v2 proposed, with harmonic thermal terms. Each is one reaction of free molecules in the gas, which was listed by rule, and the pair may react faster in another way. Against measurements on small molecules, ωB97M-V missed three of our five marks. Its reaction enthalpies are off by 7 kJ/mol on average (8%) in 27 cases with no transition metal, which passed, and by 20 (24%) in 14 with one, which missed. Its 16 rates of abstraction are off threefold on average, which passed. Its 12 other rates are off twentyfold, and their changes between like cases by 106%, which missed. The worst are its only two of transition metals: Ti(NMe2)4 with NH3 is ten million times too slow, for no known reason, and Fe(CO)4 with H2, which changes spin, 20,000 times too fast. Its 20 activation energies are off by 7 kJ/mol (42%), which missed. In that order CCSD(T), which lacks that Ti case, is off by 6%, 16%, elevenfold, eightfold and 21%. Four more cases have no calculated rate. Nearly all the rates are of silanes and germanes, and none is of Mo, W, Ru, Rh or Ir, nor of an exchange between centres, a silylation, an addition to an oxo or a transfer of O."], "members": [{"member": "Ru(dmbd)(CO)3 + Br → Ru(CH3C(CH2)C(CH2)CH2)(CO)3 + HBr (dmbd is 2,3-dimethylbutadiene, C6H10)", "ωB97M-V": 32.4, "PW6B95-D3(BJ)": 20.8, "PBE0-D3(BJ)": 18.1, "r²SCAN-D4": 2.5}, {"member": "Ru(dmbd)(CO)3 + CH3 → Ru(CH3C(CH2)C(CH2)CH2)(CO)3 + CH4 (dmbd is 2,3-dimethylbutadiene, C6H10)", "ωB97M-V": -48.2, "PW6B95-D3(BJ)": -56.8, "PBE0-D3(BJ)": -50.6, "r²SCAN-D4": -52.4}, {"member": "Ru(dmbd)(CO)3 + Cl → Ru(CH3C(CH2)C(CH2)CH2)(CO)3 + HCl (dmbd is 2,3-dimethylbutadiene, C6H10)", "note": "Its own record has doubts.", "ωB97M-V": -40.7, "PW6B95-D3(BJ)": -46.4, "PBE0-D3(BJ)": -47.2, "r²SCAN-D4": -60.5}, {"member": "Ru(dmbd)(CO)3 + F → Ru(CH3C(CH2)C(CH2)CH2)(CO)3 + HF (dmbd is 2,3-dimethylbutadiene, C6H10)", "ωB97M-V": -170.0, "PW6B95-D3(BJ)": -176.1, "PBE0-D3(BJ)": -173.2, "r²SCAN-D4": -187.7}, {"member": "Ru(dmbd)(CO)3 + H → Ru(CH3C(CH2)C(CH2)CH2)(CO)3 + H2 (dmbd is 2,3-dimethylbutadiene, C6H10)", "ωB97M-V": -40.6, "PW6B95-D3(BJ)": -48.6, "PBE0-D3(BJ)": -39.5, "r²SCAN-D4": -61.2}, {"member": "Ru(dmbd)(CO)3 + NH2 → Ru(CH3C(CH2)C(CH2)CH2)(CO)3 + NH3 (dmbd is 2,3-dimethylbutadiene, C6H10)", "ωB97M-V": -56.5, "PW6B95-D3(BJ)": -61.9, "PBE0-D3(BJ)": -59.2, "r²SCAN-D4": -62.5}, {"member": "Ru(dmbd)(CO)3 + O → Ru(CH3C(CH2)C(CH2)CH2)(CO)3 + OH (dmbd is 2,3-dimethylbutadiene, C6H10) (O as a triplet)", "note": "Its own record has doubts.", "ωB97M-V": -39.2, "PW6B95-D3(BJ)": -43.6, "PBE0-D3(BJ)": -47.1, "r²SCAN-D4": -67.3}, {"member": "Ru(dmbd)(CO)3 + OH → Ru(CH3C(CH2)C(CH2)CH2)(CO)3 + H2O (dmbd is 2,3-dimethylbutadiene, C6H10)", "note": "Its own record has doubts.", "ωB97M-V": -99.1, "PW6B95-D3(BJ)": -104.0, "PBE0-D3(BJ)": -102.4, "r²SCAN-D4": -110.8}], "agreement": {"margin": 4.0, "all methods": {"on_each_member's_sign": {"agree": 7, "disagree": 0, "too_close_to_tell": 1}, "on_each_pair's_order": {"agree": 19, "disagree": 5, "too_close_to_tell": 4}}, "PW6B95-D3(BJ) against ωB97M-V": {"on_each_member's_sign": {"agree": 8, "disagree": 0}, "on_each_pair's_order": {"agree": 25, "disagree": 0, "too_close_to_tell": 3}, "mean_difference": -6.84, "mean_absolute_difference_as_percent_of_the_mean_size": 10.4, "mean_absolute_difference_in_changes_between_members_as_percent_of_their_mean_size": 4.4}, "PBE0-D3(BJ) against ωB97M-V": {"on_each_member's_sign": {"agree": 8, "disagree": 0}, "on_each_pair's_order": {"agree": 23, "disagree": 0, "too_close_to_tell": 5}, "mean_difference": -4.9, "mean_absolute_difference_as_percent_of_the_mean_size": 7.9, "mean_absolute_difference_in_changes_between_members_as_percent_of_their_mean_size": 8.3}, "r²SCAN-D4 against ωB97M-V": {"on_each_member's_sign": {"agree": 7, "disagree": 0, "too_close_to_tell": 1}, "on_each_pair's_order": {"agree": 19, "disagree": 4, "too_close_to_tell": 5}, "mean_difference": -17.2, "mean_absolute_difference_as_percent_of_the_mean_size": 26.2, "mean_absolute_difference_in_changes_between_members_as_percent_of_their_mean_size": 18.0}}}, {"quantity": "the enthalpy of the fastest path's highest saddle over the free reactants at 298 K, in kJ/mol", "methods_and_checks": ["Single points in def2-TZVPD in PySCF, on ωB97X-D3(BJ) structures (or in a few cases ωB97X-V's) that the learned potential OrbMol-v2 proposed, with harmonic thermal terms. Each is one reaction of free molecules in the gas, which was listed by rule, and the pair may react faster in another way. Against measurements on small molecules, ωB97M-V missed three of our five marks. Its reaction enthalpies are off by 7 kJ/mol on average (8%) in 27 cases with no transition metal, which passed, and by 20 (24%) in 14 with one, which missed. Its 16 rates of abstraction are off threefold on average, which passed. Its 12 other rates are off twentyfold, and their changes between like cases by 106%, which missed. The worst are its only two of transition metals: Ti(NMe2)4 with NH3 is ten million times too slow, for no known reason, and Fe(CO)4 with H2, which changes spin, 20,000 times too fast. Its 20 activation energies are off by 7 kJ/mol (42%), which missed. In that order CCSD(T), which lacks that Ti case, is off by 6%, 16%, elevenfold, eightfold and 21%. Four more cases have no calculated rate. Nearly all the rates are of silanes and germanes, and none is of Mo, W, Ru, Rh or Ir, nor of an exchange between centres, a silylation, an addition to an oxo or a transfer of O."], "members": [{"member": "Ru(dmbd)(CO)3 + Br → Ru(CH3C(CH2)C(CH2)CH2)(CO)3 + HBr (dmbd is 2,3-dimethylbutadiene, C6H10)", "ωB97M-V": 26.8, "PW6B95-D3(BJ)": 7.8, "PBE0-D3(BJ)": -1.2, "r²SCAN-D4": -16.6}, {"member": "Ru(dmbd)(CO)3 + CH3 → Ru(CH3C(CH2)C(CH2)CH2)(CO)3 + CH4 (dmbd is 2,3-dimethylbutadiene, C6H10)", "ωB97M-V": 43.3, "PW6B95-D3(BJ)": 32.1, "PBE0-D3(BJ)": 28.7, "r²SCAN-D4": 26.7}, {"member": "Ru(dmbd)(CO)3 + H → Ru(CH3C(CH2)C(CH2)CH2)(CO)3 + H2 (dmbd is 2,3-dimethylbutadiene, C6H10)", "ωB97M-V": 31.9, "PW6B95-D3(BJ)": 22.6, "PBE0-D3(BJ)": 19.3, "r²SCAN-D4": 2.3}, {"member": "Ru(dmbd)(CO)3 + NH2 → Ru(CH3C(CH2)C(CH2)CH2)(CO)3 + NH3 (dmbd is 2,3-dimethylbutadiene, C6H10)", "ωB97M-V": 26.4, "PW6B95-D3(BJ)": 16.7, "PBE0-D3(BJ)": 10.6, "r²SCAN-D4": 2.2}, {"member": "Ru(dmbd)(CO)3 + O → Ru(CH3C(CH2)C(CH2)CH2)(CO)3 + OH (dmbd is 2,3-dimethylbutadiene, C6H10) (O as a triplet)", "note": "Its own record has doubts.", "ωB97M-V": -67.3, "PW6B95-D3(BJ)": -82.6, "PBE0-D3(BJ)": -84.2, "r²SCAN-D4": -135.8}, {"member": "Ru(dmbd)(CO)3 + OH → Ru(CH3C(CH2)C(CH2)CH2)(CO)3 + H2O (dmbd is 2,3-dimethylbutadiene, C6H10)", "note": "Its own record has doubts.", "ωB97M-V": -13.3, "PW6B95-D3(BJ)": -23.8, "PBE0-D3(BJ)": -32.4, "r²SCAN-D4": -64.3}], "agreement": {"margin": 4.0, "all methods": {"on_each_member's_sign": {"agree": 3, "disagree": 1, "too_close_to_tell": 2}, "on_each_pair's_order": {"agree": 13, "disagree": 0, "too_close_to_tell": 2}}, "PW6B95-D3(BJ) against ωB97M-V": {"on_each_member's_sign": {"agree": 6, "disagree": 0}, "on_each_pair's_order": {"agree": 14, "disagree": 0, "too_close_to_tell": 1}, "mean_difference": -12.5, "mean_absolute_difference_as_percent_of_the_mean_size": 35.9, "mean_absolute_difference_in_changes_between_members_as_percent_of_their_mean_size": 9.6}, "PBE0-D3(BJ) against ωB97M-V": {"on_each_member's_sign": {"agree": 5, "disagree": 0, "too_close_to_tell": 1}, "on_each_pair's_order": {"agree": 14, "disagree": 0, "too_close_to_tell": 1}, "mean_difference": -17.8, "mean_absolute_difference_as_percent_of_the_mean_size": 51.2, "mean_absolute_difference_in_changes_between_members_as_percent_of_their_mean_size": 13.3}, "r²SCAN-D4 against ωB97M-V": {"on_each_member's_sign": {"agree": 3, "disagree": 1, "too_close_to_tell": 2}, "on_each_pair's_order": {"agree": 13, "disagree": 0, "too_close_to_tell": 2}, "mean_difference": -38.9, "mean_absolute_difference_as_percent_of_the_mean_size": 111.6, "mean_absolute_difference_in_changes_between_members_as_percent_of_their_mean_size": 51.3}}}]}